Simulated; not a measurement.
{"property": "nucleation of a metal on a surface: a small cluster, flat against heaped", "metal": "In", "atoms": 2, "substrate": "monolayer WSe₂", "series": ["In clusters on monolayer WSe₂, by the number of atoms", "Clusters of 2 atoms on monolayer WSe₂, by the metal", "Clusters of 2 In atoms, by the substrate"], "slab": "It's one free-standing layer. Its cell has 48 atoms.", "method": "Plane-wave PAW DFT, with a dipole correction, a 2×2 k-mesh and 0.03 eV of Gaussian smearing, from which the energies are extrapolated to none. r²SCAN+rVV10 (cutoff 450 eV) chose the structures. PBEsol (420 eV) and rev-vdW-DF2 (420 eV) relaxed those again wherever they give a value, with no wider search. Each of these has its own lattice constant. HSE06+D3(BJ) (420 eV) gives single points on r²SCAN+rVV10's structures. In the DFT code each final energy had a search for lower electronic states with collinear spins, which doesn't try every magnetic order. There is no spin–orbit, zero-point or thermal term, and no vibrations were calculated. The free atom is in each method's lowest state, which needn't be the real atom's.", "search": "The learned potentials PET-MAD-S v1.6.0 and PET-OMat-S v1.0.0 (with D3) and a third one relaxed 350 random, grown and altered starts, and any that split or came within 4.3 Å of its periodic image was dropped. r²SCAN+rVV10 at 450 eV on a 1×1 k-mesh shifted off Γ began to relax 7 of their low structures, and went on with 5, of which 2 had the full settings. A potential also chose some of the relaxations' steps, but every structure here ends on DFT's own forces (at most 0.06 eV/Å, or 0.08 in the other relaxed methods).", "definitions": "A cluster is heaped if an atom sits on top of others, or stands over 1.2 Å above one and clearly further from the slab, so an upright one counts. Any other is called flat, and can be tilted, puckered or even three-dimensional. Either may be a saddle. One under which a bond of the slab has parted counts apart, as reacted. Reactions, alloying and defects weren't searched for. But for their difference, the energies are of the lower of flat and heaped, and a positive binding is a gain.", "known_errors": "This method missed our own marks against measurements. In r²SCAN+rVV10, dimers' binding on metals had a median error of 47% (0.09 eV; always guessing the measured median gives 34%), too strong in 6 of 14, with the right sign in 10 of 11 changes over 0.1 eV. Lone atoms' binding, nearly all on metals, had a median error of 26% (0.53 eV; always guessing the measured median gives 15%), too strong in 21 of 26, with the right sign in 48 of 62 changes over 0.1 eV. Whether the flat cluster of six is the lower gave the observed wetting in 50 of 59 pairs, and wrongly said 'wets' in 9 and 'does not wet' in 0, while guessing that metals alone are wetted gets 50. No nitride, silica or passivated face was among these. A search of twice the effort from another seed, on 25 random pairs of this sort, ended over 0.1 eV lower for 8 of 129 structures and as much higher for 1 (by at most 1.2 eV, or 11% of that one's binding against free atoms). It found 6 forms that the first hadn't, and missed 3. With a denser mesh (and a metal one layer thicker) or a wider sheet, the binding per atom of 12 clusters of four against free atoms moved by at most 0.09 eV (2%). Heaped less flat moved by at most 0.11 eV (10% of its mean size), but for one case whose new search missed the lowest heap, by 2.0 eV.", "energies_eV": {"binding per atom, against lone adatoms": {"r²SCAN+rVV10": 0.3, "PBEsol": 0.28, "rev-vdW-DF2": 0.24, "HSE06+D3(BJ)": 0.32}, "binding of the last atom, against a lone adatom": {"r²SCAN+rVV10": 0.61, "PBEsol": 0.56, "rev-vdW-DF2": 0.48, "HSE06+D3(BJ)": 0.64}, "binding per atom, against free atoms": {"r²SCAN+rVV10": 1.21, "PBEsol": 1.26, "rev-vdW-DF2": 1.18, "HSE06+D3(BJ)": 1.42}}, "agreement_on_the_sign": {"binding per atom, against lone adatoms": "all 4 methods agree"}, "forms_not_found": {"heaped": "The potentials' search gave no heaped structure, so DFT tried none."}, "structures_in_r²SCAN+rVV10": {"surface_cell_ang": [[13.2, 0.0], [6.6, 11.43]], "flat": {"shape": "a line", "raised_atoms": 0, "distances_between_neighbours_ang": [3.12], "each_atom's_nearest_in_the_slab_ang": ["Se 3.01, Se 3.35", "Se 2.89"], "heights_over_the_clean_slab's_highest_atom_but_H_ang": [2.7, 2.84], "largest_move_of_a_slab_atom_but_H_ang": 0.03, "bader_charge_e": 0.4, "atoms'_Hirshfeld_moments_muB": [0.0, 0.0], "moment_of_the_cell_muB": 0.0, "highest_filled_and_lowest_empty_level_on_the_mesh_from_the_vacuum_eV": [-3.81, -3.39], "binding_within_the_cluster_lifted_off_and_frozen_eV": 1.4, "binding_of_that_frozen_cluster_to_the_slab_eV": 1.02, "distance_to_its_periodic_image_ang": 10.2, "atoms_from_its_middle_ang": ["In -1.50 0.44 -0.07", "In 1.50 -0.44 0.07"], "nearest_slab_atoms_ang": ["Se 1.24 -0.75 -2.79", "Se -2.04 -0.75 -2.79", "Se -0.40 2.11 -2.76"]}}, "states_in_HSE06+D3(BJ)": {"flat": {"moment_of_the_cell_muB": 2.0, "highest_filled_and_lowest_empty_level_on_the_mesh_from_the_vacuum_eV": [-3.64, -3.12]}, "clean slab": {"band_edges_from_the_vacuum_on_a_3x3_mesh_through_Gamma_eV": [-5.48, -3.44]}}, "lone_adatom": {"binding_against_the_free_atom_eV": {"r²SCAN+rVV10": 0.91, "PBEsol": 0.98, "rev-vdW-DF2": 0.94, "HSE06+D3(BJ)": 1.1}, "in_r²SCAN+rVV10": {"each_atom's_nearest_in_the_slab_ang": ["Se 2.96, Se 2.97"], "heights_over_the_clean_slab's_highest_atom_but_H_ang": [2.43], "largest_move_of_a_slab_atom_but_H_ang": 0.04, "bader_charge_e": 0.45, "atoms'_Hirshfeld_moments_muB": [0.3], "moment_of_the_cell_muB": 1.0, "highest_filled_and_lowest_empty_level_on_the_mesh_from_the_vacuum_eV": [-3.47, -3.2]}}, "free_atom's_unpaired_electrons": {"r²SCAN+rVV10": 1.0, "PBEsol": 1.0, "rev-vdW-DF2": 1.0, "HSE06+D3(BJ)": 1.0}, "clean_slab_in_r²SCAN+rVV10": {"band_edges_from_the_vacuum_on_a_3x3_mesh_through_Gamma_eV": [-5.35, -3.64]}, "run_times": ["relaxations with a learned potential, and not DFT, 5 runs (49 to 50 atoms): 1 to 14 s each on one shared H100.", "search for a cluster's structures on the learned potential PET-MAD-S v1.6.0, 2 runs (49 to 50 atoms): 103 to 312 s each on 8 vCPUs (AMD EPYC).", "search for a cluster's structures on the learned potential PET-OMat-S v1.0.0, 2 runs (49 to 50 atoms): 68 to 136 s each on 8 vCPUs (AMD EPYC, Intel Xeon).", "r²SCAN+rVV10 points of a first look at a cluster, in the DFT code, 4 runs (49 to 50 atoms): 152 to 329 s each on 8 vCPUs (AMD EPYC, Intel Xeon).", "r²SCAN+rVV10 points of a first look at a cluster (first steps chosen on PET-MAD-S v1.6.0, corrected to them), in the DFT code, 4 runs (49 to 50 atoms): 123 to 497 s each on 8 vCPUs (AMD EPYC, Intel Xeon).", "r²SCAN+rVV10 points of a first look at a cluster (first steps chosen on PET-OMat-S v1.0.0, corrected to them), in the DFT code, 5 runs (49 to 50 atoms): 104 to 705 s each on 8 vCPUs (AMD EPYC, Intel Xeon).", "r²SCAN+rVV10 points that relax a cluster (first steps chosen on PET-OMat-S v1.0.0, corrected to them), in the DFT code, 5 runs (49 to 50 atoms): 108 to 307 s each on 8 vCPUs (AMD EPYC, AMD EPYC 9755, Intel Xeon).", "r²SCAN+rVV10 points that relax a cluster (first steps chosen on PET-MAD-S v1.6.0, corrected to them), in the DFT code, 2 runs (49 to 50 atoms): 99 to 134 s each on 8 vCPUs (AMD EPYC, AMD EPYC 9755).", "r²SCAN+rVV10 points that relax a cluster, in the DFT code, 2 runs (49 to 50 atoms): 76 to 297 s each on 8 vCPUs (AMD EPYC).", "r²SCAN+rVV10 points that relax a cluster, with the search for lower states (first steps chosen on PET-MAD-S v1.6.0, corrected to them), in the DFT code (50 atoms): 2,736 s on 16 vCPUs (Intel Xeon).", "r²SCAN+rVV10 points that relax a cluster, with the search for lower states (first steps chosen on PET-OMat-S v1.0.0, corrected to them), in the DFT code, 3 runs (49 to 50 atoms): 237 to 1,580 s each on 16 vCPUs (AMD EPYC, AMD EPYC 9755).", "PBEsol points that relax a cluster, with the search for lower states (first steps chosen on PET-MAD-S v1.6.0, corrected to them), in the DFT code (50 atoms): 262 s on 16 vCPUs (AMD EPYC).", "rev-vdW-DF2 points that relax a cluster, with the search for lower states (first steps chosen on PET-MAD-S v1.6.0, corrected to them), in the DFT code (50 atoms): 329 s on 16 vCPUs (Intel Xeon).", "HSE06+D3(BJ) single point of a cluster on its slab, with the search for lower states, in the DFT code, 2 runs (49 to 50 atoms): 1,002 to 4,596 s each on 32 vCPUs (AMD EPYC, AMD EPYC 9755).", "r²SCAN+rVV10 single points of a cluster lifted off its slab, with the search for lower states, in the DFT code (2 atoms): 244 s on 8 vCPUs (Intel Xeon).", "r²SCAN+rVV10 scan of a sheet's lattice constant in the DFT code (3 atoms): 15 s on 8 vCPUs (AMD EPYC).", "r²SCAN+rVV10 relaxation of a clean slab (48 atoms): 223 s on 16 vCPUs (AMD EPYC).", "test of whether clusters break a slab's bonds, on the learned potential PET-MAD-S v1.6.0 (52 atoms): 59 s on 4 vCPUs (AMD EPYC).", "test of whether clusters break a slab's bonds, on the learned potential PET-OMat-S v1.0.0 (52 atoms): 52 s on 4 vCPUs (AMD EPYC).", "drawing of a cluster's random starts, 14 runs (49 to 54 atoms): 1 to 3 s each on 4 vCPUs (AMD EPYC).", "PBEsol scan of a sheet's lattice constant in the DFT code (3 atoms): 18 s on 8 vCPUs (AMD EPYC).", "PBEsol relaxation of a clean slab, 2 runs (48 atoms): 10 to 51 s each on 16 vCPUs (AMD EPYC).", "PBEsol points that relax a cluster, with the search for lower states (first steps chosen on PET-OMat-S v1.0.0, corrected to them), in the DFT code (49 atoms): 245 s on 16 vCPUs (AMD EPYC 9755).", "rev-vdW-DF2 scan of a sheet's lattice constant in the DFT code (3 atoms): 22 s on 8 vCPUs (AMD EPYC).", "rev-vdW-DF2 relaxation of a clean slab, 2 runs (48 atoms): 14 to 85 s each on 16 vCPUs (AMD EPYC).", "rev-vdW-DF2 points that relax a cluster, with the search for lower states (first steps chosen on PET-OMat-S v1.0.0, corrected to them), in the DFT code (49 atoms): 128 s on 16 vCPUs (AMD EPYC).", "r²SCAN+rVV10 single point of a clean slab, with the search for lower states, in the DFT code (48 atoms): 201 s on 16 vCPUs (AMD EPYC).", "r²SCAN+rVV10 states of a free atom in the DFT code (1 atoms): 169 s on 8 vCPUs (AMD EPYC).", "r²SCAN+rVV10 single point of a clean slab, for its band edges, in the DFT code (48 atoms): 7 s on one H200.", "PBEsol single point of a clean slab, with the search for lower states, in the DFT code (48 atoms): 54 s on 16 vCPUs (AMD EPYC).", "PBEsol states of a free atom in the DFT code (1 atoms): 49 s on 8 vCPUs (AMD EPYC).", "rev-vdW-DF2 single point of a clean slab, with the search for lower states, in the DFT code (48 atoms): 63 s on 16 vCPUs (AMD EPYC).", "rev-vdW-DF2 states of a free atom in the DFT code (1 atoms): 131 s on 8 vCPUs (AMD EPYC).", "HSE06+D3(BJ) single point of a clean slab, with the search for lower states, in the DFT code (48 atoms): 40 s on one H200.", "HSE06+D3(BJ) states of a free atom in the DFT code (1 atoms): 73 s on 8 vCPUs (AMD EPYC).", "HSE06+D3(BJ) single point of a clean slab, for its band edges, in the DFT code (48 atoms): 12 s on one H200."]}